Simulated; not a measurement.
{"material": "Pm-3m K₃AuO(100) on I4₁/a CaWO₄(001)", "family": "junctions of semiconductors and insulators", "design": {"substrate": "CaWO4", "film": "K3AuO", "fit": 1}, "method": "One abrupt interface between two stoichiometric slabs in vacuum, at 0 K, with the film strained to the substrate. Indices are on the axes of each space group's standard setting. Each crystal was relaxed beforehand in r²SCAN+rVV10 in VASP. The learned potential PET-MAD ranked its faces and endings, and with D3 chose the arrangement, and but for magnetic metals and some other magnets set the film's thinning and inner displacements and each slab's far face, which DFT holds as they are. r²SCAN+rVV10 in our DFT code (PAW, 480 eV, dipole correction) relaxed up to 6 Å on each side of the interface, and the same atoms of each slab alone, for up to three pairs of endings. The values are those of the pair with the highest work of separation less the cost of its two cuts, which is the potential's less what the bare slabs gain in DFT. A further search with PET-MAD and D3 then tried K₃AuO(100) with further neutral cuts. Its best pair of endings was relaxed in the same way, with its next if that was within 0.5 J/m², unless the potential put them over 1.5 J/m² behind the first search's best. They're ranked against single points of the first search's leading pair on that build, whose relaxed bare substrate they use where they share it. In that ranking the cuts' costs are from the bare slabs' DFT energies. Any lead of under 0.4 J/m² then counts as a tie, as does one against a further pair that rests on the cost of a slab whose two faces are unlike. Band edges are those of the unstrained bulk crystals in HSE06, plus any spin–orbit shift, lined up by the atoms' potentials in each slab's middle, and followed to the interface along any field there. The spin–orbit shifts of CaWO₄ and K₃AuO are from r²SCAN in VASP.", "check_against_measurements": {"summary": "The valence offsets were compared with published measurements on 103 pairs, whatever face was measured, and the conduction offsets on 40, many of them derived from measured gaps. They were 0.91 and 0.93 eV off (root mean square). Half of the valence offsets were within 0.38 eV, but 19 missed by over 1 eV, and the worst by 3.9 eV. Sorted afterwards, those with a face that is said to be made neutral by a partly filled plane, or with a warning of a field, did no better than predicting no change, and those with a gap of over 6 eV were about 1.2 eV off. The work and the dipole are unchecked. About a fifth of the library was added after this comparison: most of its magnets, ordered alloys and semimetals, every crystal of over 24 atoms, and those with Pr, Nd or a noble gas.", "properties": {"valence offset": {"bar": "missed, with a mean error in a change of 0.92 eV, against a bar of 0.35 and 1.76 for predicting no change", "least_change_taken_as_resolved": "0.95 eV"}, "conduction offset": {"bar": "missed, with a mean error in a change of 0.70 eV, against a bar of 0.35 and 1.42 for predicting no change", "least_change_taken_as_resolved": "0.95 eV"}}}, "known_limit": "Our DFT code often warns that a k-mesh, which is shifted off Γ, lacks the crystal's symmetry. For 107 bulk crystals with that warning, the HSE06 gaps were within 0.1 eV of VASP's. Its effect on the slabs is untested.", "warnings": ["Nothing tests how far the two crystals would react in time, or whether this interface could be grown. Other faces, endings or oxygen contents can give very different values."], "caution": "Some of these results are doubtful; see the notes after them.", "substrate": {"formula": "CaWO4", "space_group": "I4_1/a", "lattice_lengths_A": [5.222, 5.222, 11.258], "face": "(001)", "cells_in_the_ending": 1, "outer_planes_before_relaxing": "O₂, CaW at 1.0 Å, O₂ at 2.0 Å, O₂ at 2.8 Å", "on_the_relaxed_bare_face": "each element's outermost atom lies at a depth of 0.0 Å for O, 1.0 Å for W and 1.0 Å for Ca", "hse06_gap_eV": 5.58, "r2scan_rvv10_gap_without_spin_orbit_coupling_eV": 4.54, "spin_orbit_coupling_included": true, "bare_ionisation_energy_eV": 8.55, "bare_electron_affinity_eV": 2.97}, "film": {"formula": "K3AuO", "space_group": "Pm-3m", "lattice_lengths_A": [5.185, 5.185, 5.185], "face": "(100)", "cells_in_the_ending": 2, "outer_planes_before_relaxing": "K₄O₂, K₂Au₂ at 2.6 Å", "on_the_relaxed_bare_face": "each element's outermost atom lies at a depth of 0.0 Å for K, 0.1 Å for O and 2.6 Å for Au", "note": "The lattice lengths are the unstrained crystal's, and the bare levels the strained film's.", "hse06_gap_eV": 1.41, "r2scan_rvv10_gap_without_spin_orbit_coupling_eV": 0.65, "spin_orbit_coupling_included": true, "bare_ionisation_energy_eV": 3.35, "bare_electron_affinity_eV": 1.95}, "fit": "2 cells of K₃AuO(100) on 2 of CaWO₄(001), with [001] along [100], in 54.5 Å² and 134 atoms; the film is strained by +0.7% and +0.7% in the plane and +0.0% along its normal", "values": {"valence_offset_eV": 2.55, "conduction_offset_eV": -1.62, "work_of_separation_J_per_m2": 1.24, "shortest_distance_across_A": 2.25, "interface_dipole_eV": -2.64, "alignment": "straddling (type I), with the lower conduction edge in K₃AuO and the higher valence edge in K₃AuO"}, "standard_errors": {}, "definitions": {"valence_offset_eV": "The film's valence edge less the substrate's.", "conduction_offset_eV": "The film's conduction edge less the substrate's.", "work_of_separation_J_per_m2": "The energy to part the interface into two relaxed slabs, with the film still strained.", "shortest_distance_across_A": "The shortest distance between an atom of the substrate and one of the film.", "interface_dipole_eV": "How far joining raises the film's levels against the substrate's, from where a common vacuum level puts them."}, "search": ["the learned potential PET-MAD, with D3's dispersion, relaxed 32 placings in its first search and 32 more in its further one, and has a work of separation of 1.24 J/m² for the reported placing", "CaWO₄ ends, before relaxing and in one cell of its face, in O₂, CaW at 1.0 Å, O₂ at 2.0 Å, O₂ at 2.8 Å", "K₃AuO ends, before relaxing and in 2 cells of its face, in K₄O₂, K₂Au₂ at 2.6 Å"], "other_endings": ["in the same functional, on the earlier build, with K₃AuO ending in KAu, K₄O₂ at 2.6 Å, which ranks 1.01 J/m² behind: valence offset +4.51 eV, conduction offset +0.34 eV, dipole −0.76 eV and work of separation 0.32 J/m², with a bare ionisation energy of 3.31 eV for K₃AuO and K–O nearest across (its joined cell's furthest atom, of K, moved 0.89 Å)", "in the potential alone with K₃AuO ending in K₂Au₂, K₄O₂ at 2.6 Å, from a further search, which ranks 0.71 J/m² behind there; it didn't go on to DFT"], "bonding": "shortest distance across 2.25 Å (O–Ca, the film's atom first); contacts within 1.17 times their covalent radii and 0.7 Å of both atoms' shortest: O–Ca 3.7 per nm² at 2.25 Å, K–O 14.7 per nm² at 2.58–2.72 Å", "structure": {"cell_A": [[5.222, 0.0, 0.0], [0.0, 10.443, 0.0], [0.0, 0.0, 57.6]], "symbols": "O O Ca W O O O O Ca W O O O O Ca W O O O O Ca W O O O O Ca W O O O O Ca W O O O O Ca W O O O O Ca W O O O O Ca W O O O O Ca W O O O O Ca W O O O O Ca W O O O O Ca W O O O O Ca W O O K Au K Au K K O K K O K Au K Au K K O K K O K Au K Au K K O K K O K Au K Au K K O K K O K Au K Au K K O K K O", "substrate_atoms": 84, "positions_from_the_learned_potential_A": [[0.89, 4.07, 6.98], [4.33, 1.17, 6.98], [2.61, 2.61, 7.99], [5.22, 0.0, 7.97], [3.93, 4.31, 8.87], [1.29, 0.91, 8.87], [1.25, 3.47, 9.78], [3.97, 1.75, 9.78], [2.61, 0.0, 10.72], [5.22, 2.61, 10.73], [4.4, 3.86, 11.71], [0.82, 1.36, 11.71], [3.43, 1.35, 12.59], [1.79, 3.87, 12.59], [0.0, 0.0, 13.57], [2.61, 2.61, 13.57], [1.35, 1.79, 14.55], [3.87, 3.43, 14.55], [3.87, 0.82, 15.41], [1.35, 4.4, 15.41], [0.0, 2.61, 16.39], [2.61, 0.0, 16.39], [1.79, 1.26, 17.36], [3.43, 3.96, 17.36], [0.82, 3.96, 18.22], [4.4, 1.26, 18.22], [2.61, 2.61, 19.2], [0.0, 0.0, 19.2], [3.96, 4.4, 20.18], [1.26, 0.82, 20.18], [1.23, 3.45, 21.07], [4.0, 1.77, 21.06], [2.61, 0.0, 22.02], [5.22, 2.61, 22.05], [4.29, 3.79, 23.03], [0.93, 1.43, 23.03], [3.55, 1.26, 23.85], [1.68, 3.97, 23.86], [5.22, 10.44, 25.03], [2.61, 2.61, 24.62], [1.5, 1.8, 25.72], [3.72, 3.41, 25.72], [0.89, 9.29, 6.98], [4.33, 6.39, 6.98], [2.61, 7.83, 7.99], [5.22, 5.23, 7.97], [3.93, 9.54, 8.87], [1.29, 6.13, 8.87], [1.25, 8.69, 9.78], [3.97, 6.97, 9.78], [2.61, 5.22, 10.72], [5.22, 7.83, 10.73], [4.4, 9.08, 11.71], [0.82, 6.58, 11.71], [3.43, 6.57, 12.59], [1.79, 9.09, 12.59], [0.0, 5.22, 13.57], [2.61, 7.83, 13.57], [1.35, 7.01, 14.55], [3.87, 8.65, 14.55], [3.87, 6.04, 15.41], [1.35, 9.63, 15.41], [0.0, 7.83, 16.39], [2.61, 5.22, 16.39], [1.79, 6.48, 17.36], [3.43, 9.18, 17.36], [0.82, 9.18, 18.22], [4.4, 6.48, 18.22], [2.61, 7.83, 19.2], [0.0, 5.22, 19.2], [3.96, 9.63, 20.18], [1.26, 6.04, 20.18], [1.23, 8.68, 21.07], [4.0, 6.99, 21.06], [2.61, 5.22, 22.02], [5.22, 7.83, 22.05], [4.29, 9.01, 23.03], [0.93, 6.65, 23.03], [3.55, 6.48, 23.85], [1.67, 9.19, 23.85], [5.22, 5.22, 25.02], [2.61, 7.83, 24.61], [1.5, 7.02, 25.72], [3.72, 8.64, 25.72], [0.0, 5.22, 50.62], [2.6, 7.84, 50.36], [0.01, 0.0, 50.62], [2.6, 2.61, 50.35], [5.21, 7.83, 48.04], [2.62, 5.22, 48.03], [0.0, 5.22, 48.12], [0.01, 2.61, 48.03], [2.62, 10.44, 48.03], [0.01, 10.44, 48.12], [0.01, 5.22, 45.48], [2.62, 7.83, 45.48], [0.01, 10.44, 45.48], [2.62, 2.61, 45.48], [0.01, 7.83, 42.89], [2.62, 5.22, 42.89], [0.01, 5.22, 42.89], [0.01, 2.61, 42.89], [2.62, 10.44, 42.89], [0.01, 10.44, 42.89], [0.01, 5.22, 40.3], [2.62, 7.83, 40.3], [0.01, 10.44, 40.3], [2.62, 2.61, 40.3], [0.01, 7.83, 37.7], [2.62, 5.22, 37.7], [0.01, 5.22, 37.7], [0.01, 2.61, 37.7], [2.62, 10.44, 37.7], [0.01, 10.44, 37.7], [0.01, 5.22, 35.11], [2.62, 7.83, 35.11], [0.01, 10.44, 35.11], [2.62, 2.61, 35.11], [0.01, 7.83, 32.52], [2.62, 5.22, 32.52], [0.01, 5.22, 32.52], [0.01, 2.61, 32.52], [2.62, 10.44, 32.52], [0.01, 10.44, 32.52], [0.01, 5.22, 29.93], [2.61, 7.83, 30.06], [5.22, 10.44, 29.93], [2.61, 2.61, 30.06], [5.22, 7.83, 27.65], [2.61, 5.22, 27.44], [5.22, 5.22, 27.3], [5.22, 2.61, 27.65], [2.61, 10.44, 27.44], [5.22, 10.44, 27.3]], "relaxed_positions_A": [[0.89, 4.07, 6.98], [4.33, 1.17, 6.98], [2.61, 2.61, 7.99], [5.22, 0.0, 7.97], [3.93, 4.31, 8.87], [1.29, 0.91, 8.87], [1.25, 3.47, 9.78], [3.97, 1.75, 9.78], [2.61, 0.0, 10.72], [5.22, 2.61, 10.73], [4.4, 3.86, 11.71], [0.82, 1.36, 11.71], [3.43, 1.35, 12.59], [1.79, 3.87, 12.59], [0.0, 0.0, 13.57], [2.61, 2.61, 13.57], [1.35, 1.79, 14.55], [3.87, 3.43, 14.55], [3.87, 0.82, 15.41], [1.35, 4.4, 15.41], [0.0, 2.61, 16.39], [2.61, 0.0, 16.39], [1.79, 1.26, 17.36], [3.43, 3.96, 17.36], [0.82, 3.96, 18.22], [4.4, 1.26, 18.22], [2.61, 2.61, 19.2], [0.0, 0.0, 19.2], [3.96, 4.4, 20.18], [1.26, 0.82, 20.18], [1.21, 3.46, 21.04], [4.01, 1.76, 21.04], [2.61, -0.0, 22.01], [5.22, 2.61, 22.04], [4.27, 3.78, 23.01], [0.96, 1.44, 23.01], [3.57, 1.26, 23.81], [1.66, 3.96, 23.81], [5.22, 10.44, 25.02], [2.61, 2.61, 24.57], [1.52, 1.8, 25.69], [3.7, 3.42, 25.69], [0.89, 9.29, 6.98], [4.33, 6.39, 6.98], [2.61, 7.83, 7.99], [5.22, 5.23, 7.97], [3.93, 9.54, 8.87], [1.29, 6.13, 8.87], [1.25, 8.69, 9.78], [3.97, 6.97, 9.78], [2.61, 5.22, 10.72], [5.22, 7.83, 10.73], [4.4, 9.08, 11.71], [0.82, 6.58, 11.71], [3.43, 6.57, 12.59], [1.79, 9.09, 12.59], [0.0, 5.22, 13.57], [2.61, 7.83, 13.57], [1.35, 7.01, 14.55], [3.87, 8.65, 14.55], [3.87, 6.04, 15.41], [1.35, 9.63, 15.41], [0.0, 7.83, 16.39], [2.61, 5.22, 16.39], [1.79, 6.48, 17.36], [3.43, 9.18, 17.36], [0.82, 9.18, 18.22], [4.4, 6.48, 18.22], [2.61, 7.83, 19.2], [0.0, 5.22, 19.2], [3.96, 9.63, 20.18], [1.26, 6.04, 20.18], [1.21, 8.68, 21.04], [4.01, 6.98, 21.04], [2.61, 5.22, 22.01], [5.22, 7.83, 22.04], [4.27, 9.0, 23.01], [0.96, 6.66, 23.01], [3.57, 6.48, 23.81], [1.65, 9.18, 23.81], [5.22, 5.22, 25.02], [2.61, 7.83, 24.57], [1.52, 7.02, 25.69], [3.7, 8.64, 25.69], [-0.0, 5.22, 50.6], [2.6, 7.84, 50.34], [0.01, 0.01, 50.6], [2.6, 2.61, 50.34], [5.21, 7.83, 48.02], [2.61, 5.22, 48.01], [0.0, 5.22, 48.1], [0.01, 2.61, 48.01], [2.62, 10.44, 48.01], [0.0, 10.44, 48.1], [0.0, 5.22, 45.46], [2.61, 7.83, 45.46], [0.0, 10.44, 45.46], [2.61, 2.61, 45.46], [0.0, 7.83, 42.87], [2.61, 5.22, 42.87], [0.0, 5.22, 42.87], [0.0, 2.61, 42.87], [2.61, 10.44, 42.87], [0.0, 10.44, 42.87], [0.0, 5.22, 40.28], [2.61, 7.83, 40.28], [0.0, 10.44, 40.28], [2.61, 2.61, 40.28], [0.0, 7.83, 37.69], [2.61, 5.22, 37.69], [0.0, 5.22, 37.69], [0.0, 2.61, 37.69], [2.61, 10.44, 37.69], [0.0, 10.44, 37.69], [0.0, 5.22, 35.1], [2.61, 7.83, 35.1], [0.0, 10.44, 35.1], [2.61, 2.61, 35.1], [0.0, 7.83, 32.5], [2.61, 5.22, 32.5], [0.0, 5.22, 32.5], [0.0, 2.61, 32.5], [2.61, 10.44, 32.5], [0.0, 10.44, 32.5], [0.0, 5.22, 29.91], [2.61, 7.83, 30.06], [5.22, 10.44, 29.91], [2.61, 2.61, 30.06], [5.22, 7.83, 27.62], [2.61, 5.22, 27.41], [5.22, 5.22, 27.27], [5.22, 2.61, 27.62], [2.61, 10.44, 27.41], [5.22, 10.44, 27.27]], "largest_force_eV_per_A": 0.036}, "notes_on_the_results": {"warnings": ["The comparison with measurements was made on an earlier build than this pair's runs, and wasn't repeated on theirs."]}, "run_times": ["structure search with the learned potential PET-MAD and D3 (134 atoms): 397 s on 16 vCPUs (AMD EPYC).", "r²SCAN+rVV10 potentials and edges of a bulk crystal in our DFT code, 2 runs (5 to 12 atoms): 5 to 8 s each on 16 vCPUs (AMD EPYC, Intel Xeon).", "HSE06 band edges of a bulk crystal in our DFT code, 2 runs (5 to 12 atoms): 5 to 14 s each on 16 vCPUs (AMD EPYC).", "r²SCAN+rVV10 relaxation of a slab in our DFT code, 3 runs (50 to 134 atoms): 71 to 601 s each on 16 vCPUs (AMD EPYC, Intel Xeon).", "r²SCAN+rVV10 single point of a slab in our DFT code, 3 runs (50 to 134 atoms): 32 to 138 s each on 16 vCPUs (AMD EPYC, Intel Xeon).", "structure search with the learned potential PET-MAD and D3 (134 atoms): 244 s on 16 vCPUs (Intel Xeon).", "r²SCAN+rVV10 single point of a slab in our DFT code, 2 runs (134 atoms): 96 to 102 s each on 16 vCPUs (AMD EPYC, Intel Xeon).", "r²SCAN+rVV10 single point of a slab in our DFT code, 3 runs (50 to 84 atoms): 32 to 59 s each on 8 vCPUs (AMD EPYC).", "potentials and band edges of a bulk crystal in our DFT code, in r²SCAN+rVV10, 2 runs (5 to 12 atoms): 4 to 5 s each on 16 vCPUs (AMD EPYC).", "r²SCAN+rVV10 relaxation of a slab in our DFT code (134 atoms): 258 s on 32 vCPUs (Intel Xeon).", "r²SCAN+rVV10 relaxation of a slab in our DFT code (50 atoms): 66 s on 16 vCPUs (Intel Xeon).", "energies of bare slabs, with their faces cut and relaxed, in the learned potential PET-MAD with D3 (50 atoms): 24 s on 4 vCPUs (Intel Xeon).", "HSE06 band edges of CaWO₄, at listed points and over the zone, in our DFT code (12 atoms): 21 s on 16 vCPUs (AMD EPYC).", "HSE06 band edges of K₃AuO, at listed points and over the zone, in our DFT code (5 atoms): 10 s on 16 vCPUs (AMD EPYC)."]}